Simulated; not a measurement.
{"material": "Ama2 Sr₂SnS₄(100) on Fm-3m PbSe(110)", "family": "junctions of semiconductors and insulators", "design": {"substrate": "PbSe", "film": "Sr2SnS4", "fit": 1}, "method": "One abrupt interface between two stoichiometric slabs in vacuum, at 0 K, with the film strained to the substrate. Indices are on the axes of each space group's standard setting. Each crystal was relaxed beforehand in r²SCAN+rVV10 in VASP. The learned potential PET-MAD ranked its faces and endings, and with D3 chose the arrangement, and but for magnetic metals and some other magnets set the film's thinning and inner displacements and each slab's far face, which DFT holds as they are. r²SCAN+rVV10 in our DFT code (PAW, 480 eV, dipole correction) relaxed up to 6 Å on each side of the interface, and the same atoms of each slab alone, for up to three pairs of endings. The values are those of the pair with the highest work of separation less the cost of its two cuts, which is the potential's less what the bare slabs gain in DFT. Band edges are those of the unstrained bulk crystals in HSE06, plus any spin–orbit shift, lined up by the atoms' potentials in each slab's middle, and followed to the interface along any field there. The spin–orbit shifts of PbSe are HSE06's own, on that build. They're how far the whole zone's edges move, against the mean potential, when the coupling is turned on. The spin–orbit shifts of Sr₂SnS₄ are from r²SCAN in VASP.", "check_against_measurements": {"summary": "The valence offsets were compared with published measurements on 103 pairs, whatever face was measured, and the conduction offsets on 40, many of them derived from measured gaps. They were 0.91 and 0.93 eV off (root mean square). Half of the valence offsets were within 0.38 eV, but 19 missed by over 1 eV, and the worst by 3.9 eV. Sorted afterwards, those with a face that is said to be made neutral by a partly filled plane, or with a warning of a field, did no better than predicting no change, and those with a gap of over 6 eV were about 1.2 eV off. The work and the dipole are unchecked. About a fifth of the library was added after this comparison: most of its magnets, ordered alloys and semimetals, every crystal of over 24 atoms, and those with Pr, Nd or a noble gas.", "properties": {"valence offset": {"bar": "missed, with a mean error in a change of 0.92 eV, against a bar of 0.35 and 1.76 for predicting no change", "least_change_taken_as_resolved": "0.95 eV"}, "conduction offset": {"bar": "missed, with a mean error in a change of 0.70 eV, against a bar of 0.35 and 1.42 for predicting no change", "least_change_taken_as_resolved": "0.95 eV"}}}, "known_limit": "Our DFT code often warns that a k-mesh, which is shifted off Γ, lacks the crystal's symmetry. For 107 bulk crystals with that warning, the HSE06 gaps were within 0.1 eV of VASP's. Its effect on the slabs is untested.", "warnings": ["Nothing tests how far the two crystals would react in time, or whether this interface could be grown. Other faces, endings or oxygen contents can give very different values."], "caution": "Some of these results are doubtful; see the notes after them.", "substrate": {"formula": "PbSe", "space_group": "Fm-3m", "lattice_lengths_A": [6.145, 6.145, 6.145], "face": "(110)", "cells_in_the_ending": 1, "outer_planes_before_relaxing": "PbSe, PbSe at 2.2 Å", "on_the_relaxed_bare_face": "each element's outermost atom lies at a depth of 0.0 Å for Se and 0.0 Å for Pb", "hse06_gap_eV": 0.15, "r2scan_rvv10_gap_without_spin_orbit_coupling_eV": 0.57, "spin_orbit_coupling_included": true, "bare_ionisation_energy_eV": 4.62, "bare_electron_affinity_eV": 4.46}, "film": {"formula": "Sr2SnS4", "space_group": "Ama2", "lattice_lengths_A": [9.994, 10.327, 7.275], "face": "(100)", "cells_in_the_ending": 2, "outer_planes_before_relaxing": "Sr, S₂ at 0.5 Å, Sr₂Sn₂S₄ at 2.5 Å", "on_the_relaxed_bare_face": "each element's outermost atom lies at a depth of 0.0 Å for Sr, 0.1 Å for S and 1.9 Å for Sn", "note": "The lattice lengths are the unstrained crystal's, and the bare levels the strained film's.", "hse06_gap_eV": 3.58, "r2scan_rvv10_gap_without_spin_orbit_coupling_eV": 3.03, "spin_orbit_coupling_included": true, "bare_ionisation_energy_eV": 5.78, "bare_electron_affinity_eV": 2.2}, "fit": "2 cells of Sr₂SnS₄(100) on 3 of PbSe(110), with [001] along [1-1-2], in 80.1 Å² and 122 atoms; the film is strained by +3.5% and +3.1% in the plane and −2.9% along its normal", "values": {"valence_offset_eV": -1.89, "conduction_offset_eV": 1.54, "work_of_separation_J_per_m2": 0.6, "shortest_distance_across_A": 2.87, "interface_dipole_eV": -0.72, "alignment": "straddling (type I), with the lower conduction edge in PbSe and the higher valence edge in PbSe"}, "standard_errors": {}, "definitions": {"valence_offset_eV": "The film's valence edge less the substrate's.", "conduction_offset_eV": "The film's conduction edge less the substrate's.", "work_of_separation_J_per_m2": "The energy to part the interface into two relaxed slabs, with the film still strained.", "shortest_distance_across_A": "The shortest distance between an atom of the substrate and one of the film.", "interface_dipole_eV": "How far joining raises the film's levels against the substrate's, from where a common vacuum level puts them."}, "search": ["the learned potential PET-MAD, with D3's dispersion, relaxed 32 placings, and has a work of separation of 0.63 J/m² for this one", "PbSe ends, before relaxing and in one cell of its face, in PbSe, PbSe at 2.2 Å", "Sr₂SnS₄(100) is made neutral by a partly filled outer plane, and ends, before relaxing and in 2 cells of its face, in Sr, S₂ at 0.5 Å, Sr₂Sn₂S₄ at 2.5 Å"], "other_endings": [], "bonding": "shortest distance across 2.87 Å (S–Pb, the film's atom first); contacts within 1.17 times their covalent radii and 0.7 Å of both atoms' shortest: S–Pb 1.2 per nm² at 2.87 Å, Sr–Se 2.5 per nm² at 3.00–3.03 Å", "structure": {"cell_A": [[4.345, 6.145, 0.0], [-8.69, 6.145, 0.0], [0.0, 0.0, 56.0]], "symbols": "Pb Se Pb Se Pb Se Pb Se Pb Se Pb Se Pb Se Pb Se Pb Se Pb Se Pb Se Pb Se Pb Se Pb Se Pb Se Pb Se Pb Se Pb Se Pb Se Pb Se Pb Se Pb Se Pb Se Pb Se Pb Se Pb Se Pb Se Pb Se Pb Se Pb Se Pb Se Pb Se Pb Se Sr S S Sr Sn S S Sr Sn S S S S Sr Sr S S Sr Sn S S Sr Sn S S S S Sr Sr S S Sr Sn S S Sr Sn S S S S Sr Sr S S Sr Sn S S Sr Sn S S S S Sr", "substrate_atoms": 66, "positions_from_the_learned_potential_A": [[-4.34, 6.34, 6.89], [-4.35, 9.13, 6.85], [-2.18, 9.23, 8.79], [-2.17, 6.14, 8.82], [-4.34, 6.17, 11.2], [-4.34, 9.18, 11.2], [-2.17, 9.22, 13.28], [-2.17, 6.14, 13.28], [-4.35, 6.14, 15.46], [-4.35, 9.22, 15.46], [-2.17, 9.22, 17.63], [-2.17, 6.14, 17.63], [-4.35, 6.14, 19.8], [-4.35, 9.22, 19.8], [-2.17, 9.22, 21.98], [-2.17, 6.14, 21.98], [-4.31, 6.12, 24.09], [-4.35, 9.21, 24.05], [-2.25, 9.21, 26.41], [-2.27, 6.15, 26.55], [-4.5, 5.95, 28.56], [-4.41, 9.32, 28.43], [0.0, 0.2, 6.89], [-0.0, 2.99, 6.85], [2.17, 3.08, 8.79], [-6.52, 6.14, 8.82], [0.0, 0.03, 11.2], [0.0, 3.04, 11.2], [2.17, 3.07, 13.28], [-6.52, 6.14, 13.28], [0.0, 0.0, 15.46], [0.0, 3.07, 15.46], [2.17, 3.07, 17.63], [-6.52, 6.14, 17.63], [0.0, 0.0, 19.8], [0.0, 3.07, 19.8], [2.17, 3.07, 21.98], [-6.52, 6.14, 21.98], [4.31, 6.12, 24.11], [-0.02, 3.09, 24.09], [2.12, 3.09, 26.43], [-6.53, 6.16, 26.58], [0.02, 0.04, 28.57], [0.0, 3.11, 28.4], [0.0, 6.34, 6.89], [-0.0, 9.13, 6.85], [-2.18, 3.08, 8.79], [2.17, 6.14, 8.82], [0.0, 6.17, 11.2], [0.0, 9.18, 11.2], [-2.17, 3.07, 13.28], [2.17, 6.14, 13.28], [0.0, 6.14, 15.46], [-4.35, 3.07, 15.46], [-2.17, 3.07, 17.63], [2.17, 6.14, 17.63], [0.0, 6.14, 19.8], [-4.35, 3.07, 19.8], [-2.17, 3.07, 21.98], [2.17, 6.14, 21.98], [0.03, 6.16, 24.15], [-4.35, 3.09, 24.06], [-2.11, 3.06, 26.42], [2.25, 6.15, 26.19], [0.09, 5.97, 28.32], [-4.39, 3.11, 28.43], [0.2, 2.28, 49.15], [-5.57, 8.78, 48.87], [-2.68, 2.99, 49.07], [0.69, 7.09, 47.03], [-4.46, 10.25, 47.3], [0.32, 4.17, 47.11], [3.69, 6.48, 47.2], [-5.39, 6.66, 46.75], [-2.1, 4.37, 47.2], [-2.07, 10.16, 47.47], [-2.48, 6.71, 47.27], [-5.05, 9.25, 45.18], [-2.96, 3.25, 45.24], [0.02, 2.39, 44.77], [-2.12, 8.66, 44.83], [-0.48, 6.0, 44.25], [-6.99, 6.0, 44.25], [-4.67, 10.8, 42.34], [0.41, 7.14, 42.34], [1.5, 3.18, 42.34], [-1.55, 1.33, 42.34], [-2.5, 4.66, 42.34], [-6.1, 7.14, 42.34], [-0.67, 9.33, 42.34], [-3.72, 7.47, 42.34], [-0.47, 6.0, 40.43], [-6.99, 6.0, 40.43], [0.01, 2.43, 39.92], [-2.16, 8.57, 39.92], [-5.15, 9.31, 39.4], [-2.97, 3.17, 39.4], [0.78, 6.95, 37.49], [-4.37, 10.52, 37.49], [0.23, 4.08, 37.49], [-0.5, 0.59, 37.49], [-5.74, 6.95, 37.49], [-2.2, 4.38, 37.49], [-1.95, 10.23, 37.49], [-2.67, 6.74, 37.49], [-5.19, 9.3, 35.57], [-2.92, 3.13, 35.58], [0.08, 2.49, 35.02], [-2.24, 8.53, 35.08], [-0.43, 6.02, 34.63], [-7.05, 6.09, 34.56], [-4.92, 10.92, 33.0], [0.36, 7.19, 32.69], [1.42, 3.16, 32.37], [-1.65, 1.38, 32.46], [-2.48, 4.59, 32.93], [-6.25, 7.16, 32.55], [-0.67, 9.38, 32.73], [-3.85, 7.4, 32.61], [-0.9, 6.05, 30.94], [-7.04, 5.58, 30.84], [-2.26, 8.72, 30.45]], "relaxed_positions_A": [[-4.34, 6.34, 6.89], [-4.35, 9.13, 6.85], [-2.18, 9.23, 8.79], [-2.17, 6.14, 8.82], [-4.34, 6.17, 11.2], [-4.34, 9.18, 11.2], [-2.17, 9.22, 13.28], [-2.17, 6.14, 13.28], [-4.35, 6.14, 15.46], [-4.35, 9.22, 15.46], [-2.17, 9.22, 17.63], [-2.17, 6.14, 17.63], [-4.35, 6.14, 19.8], [-4.35, 9.22, 19.8], [-2.17, 9.22, 21.98], [-2.17, 6.14, 21.98], [-4.32, 6.1, 24.06], [-4.34, 9.22, 24.07], [-2.24, 9.19, 26.4], [-2.27, 6.15, 26.5], [-4.47, 5.95, 28.5], [-4.4, 9.32, 28.45], [0.0, 0.2, 6.89], [-0.0, 2.99, 6.85], [2.17, 3.08, 8.79], [-6.52, 6.14, 8.82], [0.0, 0.03, 11.2], [0.0, 3.04, 11.2], [2.17, 3.07, 13.28], [-6.52, 6.14, 13.28], [0.0, 0.0, 15.46], [0.0, 3.07, 15.46], [2.17, 3.07, 17.63], [-6.52, 6.14, 17.63], [0.0, 0.0, 19.8], [0.0, 3.07, 19.8], [2.17, 3.07, 21.98], [-6.52, 6.14, 21.98], [4.33, 6.1, 24.07], [-0.01, 3.1, 24.09], [2.14, 3.07, 26.41], [-6.52, 6.15, 26.54], [0.0, 0.04, 28.48], [-0.0, 3.1, 28.39], [0.0, 6.34, 6.89], [-0.0, 9.13, 6.85], [-2.18, 3.08, 8.79], [2.17, 6.14, 8.82], [0.0, 6.17, 11.2], [0.0, 9.18, 11.2], [-2.17, 3.07, 13.28], [2.17, 6.14, 13.28], [0.0, 6.14, 15.46], [-4.35, 3.07, 15.46], [-2.17, 3.07, 17.63], [2.17, 6.14, 17.63], [0.0, 6.14, 19.8], [-4.35, 3.07, 19.8], [-2.17, 3.07, 21.98], [2.17, 6.14, 21.98], [0.02, 6.14, 24.1], [-4.36, 3.1, 24.08], [-2.11, 3.03, 26.38], [2.26, 6.15, 26.2], [0.09, 5.96, 28.24], [-4.36, 3.09, 28.43], [0.18, 2.27, 49.17], [-5.59, 8.76, 48.89], [-2.7, 2.97, 49.09], [0.66, 7.07, 47.06], [-4.49, 10.23, 47.32], [0.3, 4.16, 47.13], [3.66, 6.47, 47.23], [-5.42, 6.65, 46.77], [-2.13, 4.35, 47.22], [-2.1, 10.14, 47.49], [-2.5, 6.7, 47.29], [-5.07, 9.23, 45.2], [-2.99, 3.23, 45.26], [-0.0, 2.37, 44.79], [-2.15, 8.65, 44.86], [-0.5, 5.98, 44.27], [-7.02, 5.98, 44.27], [-4.7, 10.78, 42.36], [0.39, 7.12, 42.36], [1.48, 3.17, 42.36], [-1.57, 1.31, 42.36], [-2.52, 4.64, 42.36], [-6.13, 7.12, 42.36], [-0.7, 9.31, 42.36], [-3.75, 7.45, 42.36], [-0.5, 5.99, 40.45], [-7.02, 5.99, 40.45], [-0.01, 2.41, 39.94], [-2.18, 8.56, 39.94], [-5.17, 9.29, 39.43], [-3.0, 3.15, 39.43], [0.76, 6.93, 37.52], [-4.39, 10.51, 37.51], [0.2, 4.07, 37.51], [-0.52, 0.58, 37.51], [-5.76, 6.93, 37.52], [-2.22, 4.36, 37.51], [-1.97, 10.21, 37.51], [-2.7, 6.72, 37.51], [-5.22, 9.3, 35.6], [-2.97, 3.13, 35.61], [0.05, 2.47, 35.01], [-2.26, 8.53, 35.08], [-0.47, 6.02, 34.67], [-7.07, 6.07, 34.59], [-4.9, 10.89, 32.94], [0.34, 7.18, 32.72], [1.41, 3.14, 32.41], [-1.66, 1.38, 32.54], [-2.48, 4.59, 32.89], [-6.27, 7.13, 32.56], [-0.68, 9.38, 32.76], [-3.87, 7.42, 32.63], [-0.85, 6.06, 30.95], [-7.06, 5.57, 30.87], [-2.23, 8.72, 30.44]], "largest_force_eV_per_A": 0.045}, "notes_on_the_results": {"warnings": ["Spin–orbit coupling may close or invert PbSe's gap, so its edges may be out by a few tenths of an eV.", "Sr₂SnS₄'s bare levels, and so the dipole, are those of its partly filled plane, and may be far from a real surface's. So may the line-up, where the crystals hardly bond.", "The comparison with measurements had no search of the whole zone, and took every spin–orbit shift from r²SCAN, so it doesn't test how the edges of PbSe are found here."]}, "run_times": ["structure search with the learned potential PET-MAD and D3 (122 atoms): 266 s on 16 vCPUs (AMD EPYC).", "r²SCAN+rVV10 potentials and edges of a bulk crystal in our DFT code, 2 runs (2 to 14 atoms): 4 to 10 s each on 16 vCPUs (AMD EPYC).", "HSE06 band edges of a bulk crystal in our DFT code, 2 runs (2 to 14 atoms): 6 to 14 s each on 16 vCPUs (AMD EPYC).", "r²SCAN+rVV10 relaxation of a slab in our DFT code, 3 runs (56 to 122 atoms): 35 to 490 s each on 16 vCPUs (AMD EPYC, Intel Xeon).", "r²SCAN+rVV10 single point of a slab in our DFT code, 3 runs (56 to 122 atoms): 43 to 257 s each on 16 vCPUs (AMD EPYC).", "HSE06 band edges of PbSe, at listed points and over the zone, in our DFT code (2 atoms): 9 s on 16 vCPUs (Intel Xeon).", "HSE06 band edges of PbSe over the zone, without and with spin–orbit coupling, each started from r²SCAN, in our DFT code (2 atoms): 41 s on 16 vCPUs (Intel Xeon).", "HSE06 band edges of Sr₂SnS₄, at listed points and over the zone, in our DFT code (14 atoms): 22 s on 16 vCPUs (AMD EPYC)."]}